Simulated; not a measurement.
{"property": "ideal tensile strength", "host": "NbN", "host_structure": "rock-salt", "load": "tension along [1 0 0]", "hydrostatic_pressure_GPa": -2, "series": ["The ideal strength of rock-salt NbN in tension along [1 0 0], by pressure"], "definition": "The crystal is stretched along [1 0 0], which is z, with its atoms and the other five stresses relaxed. The x axis is along [0 1 0]. The pressure, which is negative in tension, is applied first and kept. Strains are from that state, and stresses are beyond it. The ideal strength is the first peak of the true stress against the engineering strain, along a path that keeps the cell's periodicity and the symmetry that the load leaves. It is an upper bound for a crystal with no defects, and real ones usually fail far below it.", "method": "r²SCAN, PBEsol and RPBE each relaxed the crystal and followed its own path, in VASP 6.6.1 (a patched build), in a cell of 2 atoms with 6,859 k-points and Methfessel–Paxton smearing of 0.2 eV. All values are from plane waves to 600 eV and the PAW datasets Nb_sv_GW and N_GW_new. Stresses were corrected for the basis's Pulay stress. An optimiser of ours relaxed whatever the load's symmetry leaves free, until what was left should change the stress by about 1% or 0.02 GPa, though a point, even the peak, can be some 6% high where the crystal is about to give way. The highest point was then nudged, within that symmetry, and relaxed again more tightly. A fall of under 2% or 0.12 GPa isn't counted as a peak. The peak is the highest calculated point, so its strain can be off by half a step, and its stress can be about 2% low. The runs had no spin, and at the highest stress a start from parallel moments found no lower state. There is no spin–orbit coupling, zero-point motion or temperature.", "known_errors": "Values of this sort haven't been checked against measurements. In a sample of cases, a finer k-mesh with less smearing moved most peaks by under 1%, but several metals' by up to 7%. Where a curve pauses, the mesh can also decide whether that pause counts as the first peak, and so change the value severalfold. Single points in a second code, our DFT code, on the same structures gave most peak stresses within 2%, and all over 1 GPa within 6%. A metal's first slope is less certain than its peak. ", "doubts": ["Some of these results are doubtful; see the notes after them."], "peak_stress_GPa": {"r2SCAN": 28.8, "PBEsol": 30.4, "RPBE": 23.9}, "agreement": "The methods span 6.5 GPa, or 23% of their mean size.", "strain_at_the_peak_percent": {"r2SCAN": 12.5, "PBEsol": 12.5, "RPBE": 12.5}, "how_the_path_ends": {"r2SCAN, PBEsol and RPBE": "The stress passes through a smooth peak."}, "earlier_instability": "Whether a distortion that the path forbids sets in earlier wasn't tested.", "unstrained_crystal": {"space_group": "Fm-3m (225)", "conventional_cell_to_which_the_indices_refer": {"r2SCAN": {"a_ang": 4.42}, "PBEsol": {"a_ang": 4.389}, "RPBE": {"a_ang": 4.452}}, "structure_r2SCAN": {"cell_ang": [[2.21, 2.21, 0.0], [0.0, 2.21, 2.21], [2.21, 0.0, 2.21]], "atoms_ang": ["Nb 0.000 0.000 0.000", "N 2.210 2.210 2.210"]}}, "path_r2SCAN": {"columns": ["strain_percent", "stress_GPa", "enthalpy_meV_per_atom", "volume_change_percent", "strain_along_x_percent", "strain_along_y_percent", "the_Nb–N_bond_that_stretches_most_ang"], "rows": ["0.0 | 0.0 | 0.0 | 0.0 | 0.0 | 0.0 | 2.21", "1.0 | 5.85 | 2.0 | 0.7 | -0.2 | -0.2 | 2.232", "2.5 | 12.9 | 11.6 | 1.6 | -0.4 | -0.4 | 2.265", "5.0 | 21.3 | 40.6 | 3.2 | -0.9 | -0.9 | 2.321", "7.5 | 25.7 | 79.8 | 4.7 | -1.3 | -1.3 | 2.376", "10.0 | 28.3 | 124.3 | 6.3 | -1.7 | -1.7 | 2.431", "12.5 | 28.8 | 170.9 | 7.8 | -2.1 | -2.1 | 2.486", "15.0 | 28.0 | 216.8 | 9.4 | -2.5 | -2.5 | 2.542"]}, "path_PBEsol_strain_percent_and_stress_GPa": "0.0 0.01; 1.0 6.24; 2.5 13.7; 5.0 22.4; 7.5 27.2; 10.0 29.8; 12.5 30.4; 15.0 29.6", "path_RPBE_strain_percent_and_stress_GPa": "0.0 -0.02; 1.0 5.2; 2.5 11.4; 5.0 18.3; 7.5 21.9; 10.0 23.7; 12.5 23.9; 15.0 23.0", "at_the_highest_stress_r2SCAN": {"space_group": "I4/mmm (139)", "stresses_xx_yy_zz_yz_xz_xy_GPa_tension_positive": [-0.02, -0.02, 28.8, 0.0, 0.0, 0.0], "bonds_in_the_cell_with_their_lengths_unstrained_and_here_ang": ["2 Nb–N: 2.21 to 2.49", "4 Nb–N: 2.21 to 2.16"], "structure": {"cell_ang": [[2.164, 2.164, 0.0], [0.0, 2.164, 2.486], [2.164, 0.0, 2.486]], "atoms_ang": ["Nb 0.000 0.000 0.000", "N 2.164 2.164 2.486"]}}, "notes_on_the_results": {"doubts": ["In r²SCAN this structure is unstable, or nearly so, even with no load: its lowest phonon is 10.63i THz at q = (1, 0, 0), and its stiffness's least eigenvalue 65 GPa. So the values are those of a crystal that may distort only as far as its cell and symmetry allow."]}, "run_times": ["r²SCAN relaxation of the crystal, in VASP, 2 runs (2 atoms): 55 to 236 s each on 16 vCPUs (AMD EPYC, Intel Xeon).", "r²SCAN relaxations along the path, in VASP (2 atoms): 365 s on 16 vCPUs (Intel Xeon).", "r²SCAN single point at the peak, and a trial of moments, in VASP (2 atoms): 131 s on 16 vCPUs (AMD EPYC).", "r²SCAN phonons and stiffness of the unstrained crystal, in VASP (32 atoms): 1,717 s on 32 vCPUs (AMD EPYC).", "PBEsol relaxation of the crystal, in VASP (2 atoms): 24 s on 16 vCPUs (AMD EPYC).", "PBEsol relaxations along the path, in VASP (2 atoms): 406 s on 16 vCPUs (AMD EPYC).", "RPBE relaxation of the crystal, in VASP (2 atoms): 20 s on 16 vCPUs (Intel Xeon).", "RPBE relaxations along the path, in VASP (2 atoms): 200 s on 16 vCPUs (Intel Xeon)."]}